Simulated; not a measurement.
{"material": "amorphous Si₇₇Y₂₃ oxide", "family": "silicate, aluminate and oxynitride glasses", "design": {"Al": 0, "Mg": 0, "Sr": 0, "La": 0, "Y": 23, "Sc": 0, "Ta": 0, "Ti": 0, "nitrogen": 0}, "nominal_atomic_percent": {"Si": 26.69, "Y": 7.97, "O": 65.34}, "method": "One small cell of this glass, which a learned potential quenched from the melt. r²SCAN in the DFT code relaxed the atoms without spin, in a cell whose volume the potential had set, and HSE06 was run on the result. A gap lies between a cell's highest filled and lowest empty levels at Γ, so tail and defect states count. The formation energy is from the elements' crystals and O₂ and N₂ molecules, with no correction. The quench is many orders of magnitude faster than any real melt's, and the glass has no hydrogen or pores, so a deposited film may be denser or lighter. This composition may crystallise or unmix when it is really melted.", "check_against_measurements": "None of these values has been checked against measurements.", "atoms_in_the_cell": {"O": 51, "Si": 21, "Y": 6}, "shows_crystalline_order": false, "formation_energy_ev_per_atom": -3.078, "r2scan_gap_ev": 4.813, "hse06_gap_ev": 5.831, "relaxation": {"converged": true, "steps": 10, "energy_change_ev": -0.125, "largest_force_left_ev_per_angstrom": 0.02}, "structure_from_the_learned_potential": {"cubic_cell_side_angstrom": 10.443, "positions_angstrom": {"O": [[9.434, 6.493, 8.733], [6.74, 10.05, 10.17], [8.365, 8.492, 7.639], [5.495, 0.85, 1.576], [3.325, 8.138, 6.317], [4.98, 1.523, 4.038], [8.301, 1.606, 9.368], [0.584, 1.885, 8.335], [7.783, 9.445, 5.145], [1.573, 7.492, 10.298], [3.149, 1.684, 8.976], [3.02, 7.197, 2.002], [5.381, 5.452, 10.427], [8.423, 3.026, 4.323], [5.436, 6.403, 2.851], [8.157, 5.211, 5.749], [4.495, 4.513, 8.3], [4.353, 9.885, 7.994], [1.619, 10.1, 9.56], [4.299, 8.535, 3.882], [5.62, 1.654, 8.967], [4.324, 1.874, 6.656], [3.19, 0.039, 5.292], [7.854, 7.418, 3.39], [9.821, 8.909, 9.83], [6.304, 3.298, 2.637], [5.28, 8.592, 1.416], [1.668, 4.191, 7.671], [3.88, 2.791, 1.865], [5.965, 8.376, 6.486], [10.115, 3.211, 6.161], [0.427, 6.379, 2.0], [4.789, 7.178, 8.425], [1.685, 8.684, 4.144], [7.408, 9.77, 2.42], [6.995, 5.465, 8.242], [9.731, 9.347, 3.528], [8.489, 2.157, 1.809], [2.332, 5.041, 0.64], [0.948, 9.281, 1.548], [8.258, 4.748, 0.025], [0.213, 3.8, 1.961], [1.254, 0.708, 3.293], [2.803, 2.73, 4.758], [10.353, 4.961, 4.272], [8.429, 4.863, 2.552], [7.579, 7.567, 10.158], [4.773, 5.564, 5.61], [1.343, 2.039, 0.364], [9.503, 3.98, 8.482], [7.019, 0.184, 7.497]], "Si": [[5.465, 5.72, 8.82], [0.867, 8.942, 10.433], [5.191, 2.104, 2.527], [6.277, 9.905, 1.275], [0.797, 9.641, 3.123], [8.748, 7.922, 9.131], [0.318, 3.358, 7.614], [10.102, 5.115, 2.677], [9.218, 4.165, 5.197], [8.189, 8.971, 3.609], [7.352, 9.286, 6.691], [3.084, 8.921, 4.894], [1.855, 6.486, 1.113], [1.625, 1.253, 9.434], [3.786, 1.504, 5.124], [7.93, 3.228, 2.813], [4.395, 1.064, 8.098], [4.555, 8.379, 7.363], [8.477, 5.203, 8.936], [7.024, 0.773, 9.051], [4.468, 7.643, 2.516]], "Y": [[9.55, 2.806, 0.115], [6.514, 6.398, 4.963], [3.773, 3.776, 10.272], [3.428, 4.252, 6.401], [7.032, 6.257, 1.302], [1.817, 2.561, 2.625]]}}, "structure_relaxed_by_dft": {"cubic_cell_side_angstrom": 10.443, "positions_angstrom": {"O": [[9.439, 6.515, 8.704], [6.776, 10.072, 10.205], [8.322, 8.507, 7.645], [5.503, 0.904, 1.561], [3.306, 8.116, 6.305], [4.963, 1.469, 4.018], [8.277, 1.638, 9.324], [0.521, 1.904, 8.427], [7.751, 9.489, 5.158], [1.531, 7.501, 10.299], [3.124, 1.67, 8.867], [3.023, 7.227, 1.982], [5.378, 5.448, 10.433], [8.57, 2.91, 4.249], [5.43, 6.402, 2.844], [8.153, 5.083, 5.684], [4.509, 4.485, 8.317], [4.331, 9.843, 7.988], [1.606, 10.123, 9.597], [4.29, 8.523, 3.892], [5.578, 1.615, 9.009], [4.39, 1.832, 6.633], [3.172, 0.027, 5.305], [7.828, 7.468, 3.397], [9.802, 8.938, 9.796], [6.334, 3.295, 2.75], [5.295, 8.631, 1.452], [1.687, 4.155, 7.732], [3.916, 2.86, 1.895], [5.956, 8.358, 6.479], [10.19, 3.176, 6.154], [0.433, 6.363, 2.026], [4.775, 7.142, 8.406], [1.678, 8.684, 4.125], [7.407, 9.854, 2.456], [6.999, 5.488, 8.25], [9.716, 9.399, 3.579], [8.411, 2.171, 1.699], [2.307, 5.07, 0.633], [0.876, 9.28, 1.558], [8.295, 4.768, 0.009], [0.192, 3.771, 1.934], [1.28, 0.715, 3.265], [2.83, 2.728, 4.786], [10.406, 4.904, 4.268], [8.439, 4.856, 2.583], [7.595, 7.561, 10.17], [4.734, 5.587, 5.619], [1.471, 2.105, 0.362], [9.489, 4.007, 8.438], [6.948, 0.193, 7.509]], "Si": [[5.474, 5.696, 8.826], [0.833, 8.955, 10.434], [5.204, 2.134, 2.553], [6.281, 9.947, 1.303], [0.78, 9.656, 3.135], [8.738, 7.927, 9.117], [0.322, 3.359, 7.636], [10.119, 5.083, 2.681], [9.262, 4.075, 5.173], [8.17, 9.017, 3.627], [7.313, 9.302, 6.689], [3.073, 8.912, 4.89], [1.841, 6.513, 1.118], [1.644, 1.276, 9.441], [3.795, 1.482, 5.124], [7.963, 3.2, 2.79], [4.405, 1.022, 8.071], [4.546, 8.336, 7.343], [8.489, 5.226, 8.917], [7.009, 0.781, 9.066], [4.482, 7.656, 2.519]], "Y": [[9.557, 2.827, 0.074], [6.519, 6.327, 4.949], [3.708, 3.783, 10.269], [3.445, 4.245, 6.42], [7.062, 6.258, 1.304], [1.831, 2.589, 2.656]]}}, "run_times": ["a learned potential's quench at 7 K/ps in LAMMPS, 4 melts to a run, 4 runs (401 atoms): 3,022 to 4,786 s each on 4 vCPUs (AMD EPYC).", "a learned potential's quench of 6 small cells in LAMMPS (78 atoms): 164 s on 4 vCPUs (AMD EPYC).", "r²SCAN relaxation, 6 runs (78 atoms): 27 to 89 s each on 16 vCPUs (AMD EPYC, Intel Xeon).", "r²SCAN single point, 6 runs (78 atoms): 6 to 11 s each on 16 vCPUs (AMD EPYC, Intel Xeon).", "HSE06 single point, 6 runs (78 atoms): 12 to 35 s each on 16 vCPUs (AMD EPYC, Intel Xeon)."]}